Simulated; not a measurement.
{"material": "P6/mmm LaZn₅(11-21) on I-4 BAsO₄(100)", "family": "metals on semiconductors and insulators", "design": {"substrate": "BAsO4", "film": "LaZn5", "fit": 1}, "method": "One abrupt interface between two stoichiometric slabs in vacuum, at 0 K, with the film strained to the substrate. Indices are on the axes of each space group's standard setting. Each crystal was relaxed beforehand in r²SCAN+rVV10 in VASP. The learned potential PET-MAD ranked its faces and endings, and with D3 chose the arrangement, and but for magnetic metals and some other magnets set the film's thinning and inner displacements and each slab's far face, which DFT holds as they are. r²SCAN+rVV10 in our DFT code (PAW, 480 eV, dipole correction) relaxed up to 6 Å on each side of the interface, and the same atoms of each slab alone, for up to three pairs of endings. The values are those of the pair with the highest work of separation less the cost of its two cuts, which is the potential's less what the bare slabs gain in DFT. Band edges are those of the unstrained bulk crystals in HSE06, plus any spin–orbit shift from r²SCAN in VASP, lined up by the atoms' potentials in each slab's middle, and followed to the interface along any field there.", "check_against_measurements": {"summary": "The barriers were compared with published measurements on 249 pairs, whatever face was measured and with a pair's two barriers related by its measured gap, and were 0.45 eV off for electrons and 0.53 for holes (root mean square), with the largest misses on wide gaps. Their differences between two substrates under one metal beat predicting none, though for electrons only narrowly without the gaps of over 5 eV, but those between two metals on one substrate didn't: they were 0.44 eV off against 0.38, though 70% of those measured at 0.2 eV or more had the right sign. The works were compared with those of 62 pairs, mostly from liquid drops on ceramics or glass and then raised by 28% (the median by which the solid metals' calculated surface energies exceed their liquids' measured surface tensions), and were 0.76 J/m² too high on average, most of all on nitrides, SiC and diamond, and their differences were worse than predicting none (1.04 against 0.54 J/m²). The dipole is unchecked. Where two metals' barriers were calculated to differ by 0.65 eV or more, the measured difference was typically a third of that, so a ranking of metals is the calculation's, and may not hold in real contacts. The 25 electron barriers that were calculated at 0.6 eV or less, with 1.5 eV or more for holes, were 0.5 eV too low on average. About a fifth of the library was added after this comparison: most of its magnets, ordered alloys and semimetals, every crystal of over 24 atoms, and those with Pr, Nd or a noble gas. Eleven electron barriers with those metals, seven of them Cr's, were then 0.77 eV off, or 0.43 without Cr on BN, which was 2.2 eV too low. Three more were stopped unfinished.", "properties": {"electron barrier": {"bar": "missed, with an error in a change of substrate of 0.63 eV, against a bar of 0.40 and 1.31 for predicting no change", "least_change_taken_as_resolved": "0.65 eV"}, "hole barrier": {"bar": "missed, with an error in a change of substrate of 0.80 eV, against a bar of 0.40 and 1.71 for predicting no change", "least_change_taken_as_resolved": "0.8 eV"}}, "failed": {"a barrier's change between two metals on one substrate": "an error of 0.44 eV, against a bar of 0.40 and 0.38 for predicting no change", "work of separation": "an error in a change of 1.04 J/m², against a bar of 0.45 and 0.54 for predicting no change"}}, "known_limit": "Against measurements of liquid metals on crystals with a gap, this method's works of separation did worse than predicting no change. They are those of ideal, clean faces, and can be many times the measured ones, above all on diamond, SiC and nitrides. Our DFT code often warns that a k-mesh, which is shifted off Γ, lacks the crystal's symmetry. For 107 bulk crystals with that warning, the HSE06 gaps were within 0.1 eV of VASP's. Its effect on the slabs is untested.", "warnings": ["Nothing tests how far the two crystals would react in time, or whether this interface could be grown. Other faces, endings or oxygen contents can give very different values."], "caution": "Some of these results are doubtful; see the notes after them.", "substrate": {"formula": "BAsO4", "space_group": "I-4", "lattice_lengths_A": [4.447, 4.447, 6.805], "face": "(100)", "cells_in_the_ending": 1, "outer_planes_before_relaxing": "O, O at 0.5 Å, BAs at 1.2 Å, O₂ at 2.1 Å (the cut goes through a plane of O₃, and leaves it partly filled, with O)", "on_the_relaxed_bare_face": "each element's outermost atom lies at a depth of 0.0 Å for O, 1.1 Å for As and 1.6 Å for B", "hse06_gap_eV": 6.74, "r2scan_rvv10_gap_without_spin_orbit_coupling_eV": 5.36, "spin_orbit_coupling_included": true, "bare_ionisation_energy_eV": 11.2, "bare_electron_affinity_eV": 4.46}, "film": {"formula": "LaZn5", "space_group": "P6/mmm", "lattice_lengths_A": [5.41, 5.41, 4.183], "face": "(11-21)", "cells_in_the_ending": 1, "outer_planes_before_relaxing": "Zn, LaZn₄ at 1.1 Å, Zn at 2.3 Å", "on_the_relaxed_bare_face": "each element's outermost atom lies at a depth of 0.0 Å for Zn and 0.6 Å for La", "note": "The lattice lengths are the unstrained crystal's, and the bare levels the strained film's.", "bare_work_function_eV": 3.91}, "fit": "2 cells of LaZn₅(11-21) on 3 of BAsO₄(100), with [1-213] along [001], in 90.8 Å² and 234 atoms; the film is strained by +1.8% and −4.5% in the plane and +1.0% along its normal", "values": {"electron_barrier_eV": 0.62, "hole_barrier_eV": 6.12, "work_of_separation_J_per_m2": 1.43, "shortest_distance_across_A": 1.87, "interface_dipole_eV": -1.17}, "standard_errors": {}, "definitions": {"electron_barrier_eV": "The substrate's conduction edge less the Fermi level.", "hole_barrier_eV": "The Fermi level less the substrate's valence edge.", "work_of_separation_J_per_m2": "The energy to part the interface into two relaxed slabs, with the film still strained.", "shortest_distance_across_A": "The shortest distance between an atom of the substrate and one of the film.", "interface_dipole_eV": "How far joining raises the film's levels against the substrate's, from where a common vacuum level puts them."}, "search": ["the learned potential PET-MAD, with D3's dispersion, relaxed 64 placings of 2 pairs of endings, and has a work of separation of 1.05 J/m² for this one", "BAsO₄ ends, before relaxing and in one cell of its face, in O, O at 0.5 Å, BAs at 1.2 Å, O₂ at 2.1 Å (the cut goes through a plane of O₃, and leaves it partly filled, with O)", "LaZn₅ ends, before relaxing and in one cell of its face, in Zn, LaZn₄ at 1.1 Å, Zn at 2.3 Å"], "other_endings": ["in the same DFT with LaZn₅ ending in LaZn₄, Zn at 1.1 Å, LaZn₄ at 2.3 Å, which ranks 0.33 J/m² behind: electron barrier 0.37 eV, hole barrier 6.38 eV, dipole −1.05 eV and work of separation 1.10 J/m², with a bare work function of 3.78 eV for LaZn₅ and Zn–O nearest across (its joined cell's furthest atom, of O, moved 2.81 Å; less sure, for charge in r²SCAN's own bands, a rearranged joined cell and the start of a reaction or of mixing)"], "bonding": "shortest distance across 1.87 Å (Zn–O, the film's atom first); contacts within 1.17 times their covalent radii and 0.7 Å of both atoms' shortest: Zn–O 4.4 per nm² at 1.87–2.04 Å, La–O 3.3 per nm² at 2.17–2.42 Å", "structure": {"cell_A": [[0.0, 6.805, 0.0], [-13.342, 0.0, 0.0], [0.0, 0.0, 48.0]], "symbols": "O O B As O O O O B As O O O O B As O O O O B As O O O O B As O O O O B As O O O O B As O O O O B As O O O O B As O O O O B As O O O O B As O O O O B As O O O O B As O O O O B As O O O O B As O O O O B As O O O O B As O O O O B As O O O O B As O O O O B As O O O O B As O O O O B As O O O O B As O O O O B As O O O O B As O O O O B As O O O O B As O O La Zn Zn Zn Zn Zn La Zn Zn Zn Zn Zn La Zn Zn Zn Zn Zn La Zn Zn Zn Zn Zn La Zn Zn Zn Zn Zn La Zn Zn Zn Zn Zn La Zn Zn Zn Zn Zn La Zn Zn Zn Zn Zn La Zn Zn Zn Zn Zn La Zn Zn Zn Zn Zn La Zn Zn Zn Zn Zn La Zn Zn Zn Zn Zn", "substrate_atoms": 162, "positions_from_the_learned_potential_A": [[-5.94, 4.06, 6.73], [-7.97, 5.93, 7.42], [-8.76, 6.54, 8.37], [-6.61, 4.95, 7.87], [-5.6, 6.2, 8.61], [-8.19, 0.79, 9.07], [-7.35, 4.26, 9.27], [-5.69, 2.6, 9.55], [-6.68, 3.44, 10.25], [-8.92, 1.73, 10.3], [-7.69, 2.64, 10.99], [-5.95, 4.21, 11.28], [-5.18, 0.8, 11.52], [-7.9, 6.01, 11.79], [-8.89, 0.0, 12.51], [-6.67, 5.1, 12.51], [-5.44, 6.01, 13.25], [-8.16, 0.8, 13.5], [-7.4, 4.2, 13.74], [-5.68, 2.6, 14.0], [-6.67, 3.4, 14.74], [-8.89, 1.7, 14.74], [-7.66, 2.6, 15.47], [-5.94, 4.2, 15.73], [-5.18, 0.8, 15.97], [-7.9, 6.01, 16.23], [-8.89, 0.0, 16.96], [-6.67, 5.1, 16.96], [-5.44, 6.01, 17.69], [-8.16, 0.8, 17.95], [-7.4, 4.2, 18.19], [-5.68, 2.6, 18.45], [-6.67, 3.4, 19.18], [-8.89, 1.7, 19.18], [-7.66, 2.6, 19.92], [-5.94, 4.2, 20.17], [-5.18, 0.8, 20.41], [-7.9, 6.01, 20.67], [-8.91, 6.8, 21.37], [-6.67, 5.11, 21.37], [-5.45, 6.01, 22.14], [-8.15, 0.8, 22.39], [-7.4, 4.23, 22.64], [-5.7, 2.6, 22.91], [-6.69, 3.43, 23.61], [-8.88, 1.78, 23.53], [-7.69, 2.64, 24.35], [-5.96, 4.21, 24.64], [-5.15, 0.81, 24.88], [-7.68, 6.32, 25.17], [-8.96, 6.67, 25.49], [-6.73, 5.04, 25.89], [-5.36, 5.9, 26.51], [-7.58, 4.17, 27.0], [-1.49, 4.06, 6.73], [-3.52, 5.93, 7.42], [-4.31, 6.54, 8.37], [-2.17, 4.95, 7.87], [-1.15, 6.2, 8.61], [-3.75, 0.79, 9.07], [-2.9, 4.26, 9.27], [-1.25, 2.6, 9.55], [-2.23, 3.44, 10.25], [-4.48, 1.73, 10.3], [-3.24, 2.64, 10.99], [-1.5, 4.21, 11.28], [-0.73, 0.8, 11.52], [-3.45, 6.01, 11.79], [-4.45, 0.0, 12.51], [-2.22, 5.1, 12.51], [-0.99, 6.01, 13.25], [-3.71, 0.8, 13.5], [-2.96, 4.2, 13.74], [-1.23, 2.6, 14.0], [-2.22, 3.4, 14.74], [-4.45, 1.7, 14.74], [-3.22, 2.6, 15.47], [-1.49, 4.2, 15.73], [-0.73, 0.8, 15.97], [-3.46, 6.01, 16.23], [-4.45, 0.0, 16.96], [-2.22, 5.1, 16.96], [-0.99, 6.01, 17.69], [-3.71, 0.8, 17.95], [-2.96, 4.2, 18.19], [-1.23, 2.6, 18.45], [-2.22, 3.4, 19.18], [-4.45, 1.7, 19.18], [-3.22, 2.6, 19.92], [-1.49, 4.2, 20.17], [-0.73, 0.8, 20.41], [-3.46, 6.01, 20.67], [-4.46, 6.79, 21.37], [-2.22, 5.11, 21.38], [-0.99, 6.0, 22.14], [-3.71, 0.78, 22.41], [-2.95, 4.22, 22.65], [-1.25, 2.61, 22.93], [-2.26, 3.42, 23.62], [-4.43, 1.73, 23.58], [-3.24, 2.62, 24.38], [-1.53, 4.21, 24.65], [-0.66, 0.8, 24.86], [-3.28, 6.26, 25.31], [-4.59, 6.58, 25.57], [-2.23, 5.03, 25.95], [-0.84, 5.9, 26.48], [-2.89, 4.17, 27.19], [-10.38, 4.06, 6.73], [-12.42, 5.93, 7.42], [-13.2, 6.54, 8.37], [-11.06, 4.95, 7.87], [-10.05, 6.2, 8.61], [-12.64, 0.79, 9.07], [-11.79, 4.26, 9.27], [-10.14, 2.6, 9.55], [-11.13, 3.44, 10.25], [-0.03, 1.73, 10.3], [-12.13, 2.64, 10.99], [-10.39, 4.21, 11.28], [-9.63, 0.8, 11.52], [-12.35, 6.01, 11.79], [0.0, 0.0, 12.51], [-11.12, 5.1, 12.51], [-9.89, 6.01, 13.25], [-12.61, 0.8, 13.5], [-11.85, 4.2, 13.74], [-10.13, 2.6, 14.0], [-11.12, 3.4, 14.74], [0.0, 1.7, 14.74], [-12.11, 2.6, 15.47], [-10.38, 4.2, 15.73], [-9.63, 0.8, 15.97], [-12.35, 6.01, 16.23], [0.0, 0.0, 16.96], [-11.12, 5.1, 16.96], [-9.89, 6.01, 17.69], [-12.61, 0.8, 17.95], [-11.85, 4.2, 18.19], [-10.13, 2.6, 18.45], [-11.12, 3.4, 19.18], [-13.34, 1.7, 19.18], [-12.11, 2.6, 19.92], [-10.38, 4.2, 20.17], [-9.63, 0.8, 20.41], [-12.35, 6.01, 20.67], [-0.02, 6.79, 21.37], [-11.11, 5.12, 21.37], [-9.89, 6.01, 22.14], [-12.59, 0.79, 22.41], [-11.85, 4.25, 22.65], [-10.15, 2.64, 22.87], [-11.14, 3.45, 23.6], [-13.3, 1.75, 23.57], [-12.12, 2.65, 24.37], [-10.38, 4.24, 24.62], [-9.59, 0.87, 24.83], [-12.12, 6.24, 25.31], [-0.08, 6.58, 25.55], [-11.04, 5.03, 25.96], [-9.69, 6.0, 26.47], [-11.34, 4.17, 27.33], [-10.74, 5.7, 41.13], [-8.37, 1.12, 41.27], [-6.26, 3.29, 41.24], [-7.33, 5.63, 41.08], [-10.69, 2.19, 41.09], [-8.54, 3.44, 40.11], [-6.41, 1.24, 38.85], [-10.79, 3.51, 38.86], [-8.62, 5.72, 38.82], [-9.73, 1.17, 38.87], [-6.34, 4.62, 38.87], [-10.91, 5.83, 37.72], [-8.73, 3.58, 36.57], [-6.54, 5.85, 36.6], [-10.95, 1.35, 36.58], [-5.4, 3.6, 36.59], [-8.74, 0.2, 36.58], [-6.59, 1.38, 35.47], [-11.11, 5.99, 34.32], [-8.89, 1.44, 34.33], [-6.65, 3.73, 34.32], [-7.77, 5.99, 34.32], [-11.11, 2.59, 34.32], [-8.98, 3.81, 33.23], [-6.8, 1.55, 32.15], [-11.01, 3.89, 31.73], [-9.08, 5.92, 31.76], [-10.13, 1.5, 32.12], [-6.8, 5.01, 32.12], [-11.38, 6.25, 30.7], [-9.26, 4.23, 28.77], [-6.98, 6.22, 29.83], [-11.26, 1.89, 29.84], [-6.01, 3.93, 29.89], [-9.2, 0.66, 29.67], [-7.16, 1.85, 29.11], [-4.07, 5.7, 41.13], [-1.7, 1.12, 41.27], [-12.93, 3.29, 41.24], [-0.66, 5.63, 41.08], [-4.02, 2.19, 41.09], [-1.87, 3.44, 40.11], [-13.08, 1.24, 38.85], [-4.12, 3.51, 38.86], [-1.95, 5.72, 38.82], [-3.06, 1.17, 38.87], [-13.01, 4.62, 38.87], [-4.24, 5.83, 37.72], [-2.06, 3.58, 36.57], [-13.21, 5.85, 36.6], [-4.28, 1.35, 36.58], [-12.07, 3.6, 36.59], [-2.07, 0.2, 36.58], [-13.26, 1.38, 35.47], [-4.44, 5.99, 34.32], [-2.22, 1.44, 34.33], [-13.32, 3.73, 34.32], [-1.09, 5.99, 34.32], [-4.43, 2.59, 34.32], [-2.27, 3.78, 33.16], [-0.08, 1.57, 32.15], [-4.57, 3.82, 32.05], [-2.33, 6.05, 31.97], [-3.45, 1.57, 32.06], [-0.03, 4.97, 32.13], [-4.68, 6.14, 30.87], [-2.63, 3.89, 29.54], [-0.44, 6.12, 29.88], [-4.77, 1.62, 29.73], [-12.74, 3.92, 29.79], [-2.54, 0.64, 29.79], [-0.35, 1.69, 29.14]], "relaxed_positions_A": [[-5.94, 4.06, 6.73], [-7.97, 5.93, 7.42], [-8.76, 6.54, 8.37], [-6.61, 4.95, 7.87], [-5.6, 6.2, 8.61], [-8.19, 0.79, 9.07], [-7.35, 4.26, 9.27], [-5.69, 2.6, 9.55], [-6.68, 3.44, 10.25], [-8.92, 1.73, 10.3], [-7.69, 2.64, 10.99], [-5.95, 4.21, 11.28], [-5.18, 0.8, 11.52], [-7.9, 6.01, 11.79], [-8.89, 0.0, 12.51], [-6.67, 5.1, 12.51], [-5.44, 6.01, 13.25], [-8.16, 0.8, 13.5], [-7.4, 4.2, 13.74], [-5.68, 2.6, 14.0], [-6.67, 3.4, 14.74], [-8.89, 1.7, 14.74], [-7.66, 2.6, 15.47], [-5.94, 4.2, 15.73], [-5.18, 0.8, 15.97], [-7.9, 6.01, 16.23], [-8.89, 0.0, 16.96], [-6.67, 5.1, 16.96], [-5.44, 6.01, 17.69], [-8.16, 0.8, 17.95], [-7.4, 4.2, 18.19], [-5.68, 2.6, 18.45], [-6.67, 3.4, 19.18], [-8.89, 1.7, 19.18], [-7.66, 2.6, 19.92], [-5.94, 4.2, 20.17], [-5.18, 0.8, 20.41], [-7.9, 6.01, 20.67], [-8.9, 6.8, 21.41], [-6.69, 5.09, 21.41], [-5.45, 5.99, 22.12], [-8.19, 0.79, 22.43], [-7.43, 4.21, 22.64], [-5.71, 2.63, 22.93], [-6.69, 3.46, 23.7], [-8.89, 1.68, 23.68], [-7.69, 2.61, 24.4], [-6.03, 4.27, 24.66], [-5.17, 0.81, 24.85], [-7.69, 6.26, 25.39], [-8.99, 6.51, 25.63], [-6.74, 4.91, 26.16], [-5.28, 5.87, 26.45], [-8.3, 1.93, 27.99], [-1.49, 4.06, 6.73], [-3.52, 5.93, 7.42], [-4.31, 6.54, 8.37], [-2.17, 4.95, 7.87], [-1.15, 6.2, 8.61], [-3.75, 0.79, 9.07], [-2.9, 4.26, 9.27], [-1.25, 2.6, 9.55], [-2.23, 3.44, 10.25], [-4.48, 1.73, 10.3], [-3.24, 2.64, 10.99], [-1.5, 4.21, 11.28], [-0.73, 0.8, 11.52], [-3.45, 6.01, 11.79], [-4.45, 0.0, 12.51], [-2.22, 5.1, 12.51], [-0.99, 6.01, 13.25], [-3.71, 0.8, 13.5], [-2.96, 4.2, 13.74], [-1.23, 2.6, 14.0], [-2.22, 3.4, 14.74], [-4.45, 1.7, 14.74], [-3.22, 2.6, 15.47], [-1.49, 4.2, 15.73], [-0.73, 0.8, 15.97], [-3.46, 6.01, 16.23], [-4.45, 0.0, 16.96], [-2.22, 5.1, 16.96], [-0.99, 6.01, 17.69], [-3.71, 0.8, 17.95], [-2.96, 4.2, 18.19], [-1.23, 2.6, 18.45], [-2.22, 3.4, 19.18], [-4.45, 1.7, 19.18], [-3.22, 2.6, 19.92], [-1.49, 4.2, 20.17], [-0.73, 0.8, 20.41], [-3.46, 6.01, 20.67], [-4.46, 6.79, 21.4], [-2.23, 5.11, 21.39], [-1.0, 6.0, 22.13], [-3.74, 0.8, 22.4], [-2.98, 4.21, 22.6], [-1.24, 2.62, 22.84], [-2.24, 3.41, 23.59], [-4.46, 1.73, 23.6], [-3.22, 2.61, 24.33], [-1.53, 4.23, 24.56], [-0.75, 0.84, 24.79], [-3.28, 6.24, 25.15], [-4.59, 6.53, 25.51], [-2.23, 5.05, 25.86], [-0.84, 5.92, 26.36], [-2.86, 4.16, 27.07], [-10.38, 4.06, 6.73], [-12.42, 5.93, 7.42], [-13.2, 6.54, 8.37], [-11.06, 4.95, 7.87], [-10.05, 6.2, 8.61], [-12.64, 0.79, 9.07], [-11.79, 4.26, 9.27], [-10.14, 2.6, 9.55], [-11.13, 3.44, 10.25], [-0.03, 1.73, 10.3], [-12.13, 2.64, 10.99], [-10.39, 4.21, 11.28], [-9.63, 0.8, 11.52], [-12.35, 6.01, 11.79], [0.0, 0.0, 12.51], [-11.12, 5.1, 12.51], [-9.89, 6.01, 13.25], [-12.61, 0.8, 13.5], [-11.85, 4.2, 13.74], [-10.13, 2.6, 14.0], [-11.12, 3.4, 14.74], [0.0, 1.7, 14.74], [-12.11, 2.6, 15.47], [-10.38, 4.2, 15.73], [-9.63, 0.8, 15.97], [-12.35, 6.01, 16.23], [0.0, 0.0, 16.96], [-11.12, 5.1, 16.96], [-9.89, 6.01, 17.69], [-12.61, 0.8, 17.95], [-11.85, 4.2, 18.19], [-10.13, 2.6, 18.45], [-11.12, 3.4, 19.18], [-13.34, 1.7, 19.18], [-12.11, 2.6, 19.92], [-10.38, 4.2, 20.17], [-9.63, 0.8, 20.41], [-12.35, 6.01, 20.67], [0.0, 6.8, 21.39], [-11.12, 5.1, 21.4], [-9.9, 6.0, 22.13], [-12.61, 0.81, 22.38], [-11.85, 4.18, 22.6], [-10.13, 2.59, 22.99], [-11.11, 3.46, 23.68], [-13.33, 1.76, 23.56], [-12.16, 2.65, 24.37], [-10.5, 4.3, 24.63], [-9.61, 0.74, 24.91], [-12.11, 6.41, 25.25], [-0.07, 6.64, 25.47], [-11.31, 4.94, 26.08], [-9.76, 5.79, 26.53], [-10.95, 3.19, 28.25], [-10.36, 5.76, 40.93], [-7.99, 1.19, 41.08], [-5.88, 3.36, 41.05], [-6.94, 5.7, 40.89], [-10.31, 2.26, 40.9], [-8.16, 3.5, 39.92], [-6.02, 1.31, 38.66], [-10.41, 3.58, 38.66], [-8.24, 5.78, 38.63], [-9.35, 1.24, 38.68], [-5.96, 4.69, 38.68], [-10.53, 5.89, 37.53], [-8.35, 3.65, 36.38], [-6.16, 5.92, 36.41], [-10.57, 1.42, 36.39], [-5.02, 3.67, 36.4], [-8.36, 0.27, 36.39], [-6.21, 1.45, 35.28], [-10.72, 6.06, 34.13], [-8.51, 1.51, 34.14], [-6.27, 3.79, 34.13], [-7.38, 6.06, 34.13], [-10.72, 2.65, 34.13], [-8.61, 3.84, 33.03], [-6.46, 1.57, 31.91], [-10.73, 3.91, 31.64], [-8.68, 6.0, 31.61], [-9.77, 1.57, 31.81], [-6.41, 5.07, 31.92], [-10.96, 6.25, 30.6], [-8.96, 3.96, 28.64], [-6.59, 6.16, 29.58], [-11.15, 1.62, 29.43], [-5.63, 3.92, 29.68], [-8.82, 0.57, 29.41], [-6.56, 1.72, 28.64], [-3.69, 5.76, 40.93], [-1.31, 1.19, 41.08], [-12.55, 3.36, 41.05], [-0.27, 5.7, 40.89], [-3.64, 2.26, 40.9], [-1.49, 3.5, 39.92], [-12.7, 1.31, 38.66], [-3.74, 3.58, 38.66], [-1.57, 5.78, 38.63], [-2.68, 1.24, 38.68], [-12.63, 4.69, 38.68], [-3.86, 5.89, 37.53], [-1.68, 3.65, 36.38], [-12.83, 5.92, 36.41], [-3.9, 1.42, 36.39], [-11.69, 3.67, 36.4], [-1.69, 0.27, 36.39], [-12.88, 1.45, 35.28], [-4.05, 6.06, 34.13], [-1.83, 1.51, 34.14], [-12.94, 3.79, 34.13], [-0.71, 6.06, 34.13], [-4.05, 2.65, 34.13], [-1.91, 3.85, 32.95], [0.29, 1.65, 31.94], [-4.24, 3.85, 31.87], [-1.93, 6.14, 31.8], [-3.07, 1.63, 31.86], [0.3, 5.02, 31.83], [-4.3, 6.2, 30.77], [-2.31, 4.05, 29.42], [0.04, 6.25, 29.49], [-4.37, 1.64, 29.54], [-12.38, 3.99, 29.41], [-2.23, 0.56, 29.58], [-0.29, 1.84, 28.92]], "largest_force_eV_per_A": 0.053}, "notes_on_the_results": {"warnings": ["BAsO₄'s bare levels, and so the dipole, are those of its partly filled plane, and may be far from a real surface's. So may the line-up, where the crystals hardly bond.", "The joined cell has rearranged, moving an atom of O in BAsO₄ by 2.6 Å, and another search could end elsewhere.", "The crystals have begun to react or mix, and the values include that. These atoms have lost at least half of their shortest bonds to their own crystal, and are bonded to the other: 2 O of BAsO₄ (from As to Zn)."]}, "run_times": ["structure search with the learned potential PET-MAD and D3 (234 atoms): 1,294 s on 16 vCPUs (AMD EPYC).", "r²SCAN+rVV10 potentials and edges of a bulk crystal in our DFT code (6 atoms): 5 s on 16 vCPUs (AMD EPYC).", "HSE06 band edges of a bulk crystal in our DFT code (6 atoms): 12 s on 16 vCPUs (Intel Xeon).", "r²SCAN+rVV10 relaxation of a slab in our DFT code, 5 runs (72 to 234 atoms): 83 to 3,543 s each on 16 vCPUs (AMD EPYC).", "r²SCAN+rVV10 single point of a slab in our DFT code, 2 runs (234 atoms): 606 to 631 s each on 60 vCPUs (Intel Xeon).", "r²SCAN+rVV10 single point of a slab in our DFT code, 3 runs (72 to 162 atoms): 72 to 389 s each on 16 vCPUs (AMD EPYC, Intel Xeon)."]}